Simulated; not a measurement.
{"series": "Competing phases: perovskite BaTiO₃ with 2 La for Ba and 2 M for Ti in 8 formula units, with its cations in a quasi-random order, stress-free", "what_changes": "M", "about": "These values are gathered from the members' own records, and the series may have further members that aren't given here. A pair of members is compared in the methods that have both. The methods disagree on it if two put it in opposite orders, each by more than any stated margin, and it's otherwise too close to tell if one is within that margin. Signs are counted likewise. A percentage is null where the mean size is within the margin. Agreement between methods doesn't show that they're right.", "quantities": [{"quantity": "its energy over the compounds into which it could split, in meV per formula unit", "methods_and_checks": ["DFT in VASP at 0 K, in small ordered cells, from structures that the learned potential PET-MAD proposed. Each functional has its own relaxations, but for HSE06, which is on the r²SCAN+rVV10 structures. For such cells it has no check against measurements. A doped cell is one arrangement in one shape of cell, either of which can decide the sign of a change."], "members": [{"member": "Ga", "note": "As the cell repeats, its added La and Ga atoms form endless rows of sites under 4 Å apart.", "r²SCAN+rVV10": 24.4, "PBEsol": 27.8, "LDA": 16.0, "HSE06": 30.3}, {"member": "Sc", "note": "As the cell repeats, its added La and Sc atoms form endless rows of sites under 4 Å apart.", "r²SCAN+rVV10": 2.3, "PBEsol": 25.7, "LDA": 21.6, "HSE06": 6.6}], "agreement": {"margin": 1.5, "all methods": {"on_each_member's_sign": {"agree": 2, "disagree": 0}, "on_each_pair's_order": {"agree": 0, "disagree": 1}}, "PBEsol against r²SCAN+rVV10": {"on_each_member's_sign": {"agree": 2, "disagree": 0}, "on_each_pair's_order": {"agree": 1, "disagree": 0}, "mean_difference": 13.4, "mean_absolute_difference_as_percent_of_the_mean_size": 100.4, "mean_absolute_difference_in_changes_between_members_as_percent_of_their_mean_size": 90.5}, "LDA against r²SCAN+rVV10": {"on_each_member's_sign": {"agree": 2, "disagree": 0}, "on_each_pair's_order": {"agree": 0, "disagree": 1}, "mean_difference": 5.45, "mean_absolute_difference_as_percent_of_the_mean_size": 103.7, "mean_absolute_difference_in_changes_between_members_as_percent_of_their_mean_size": 125.3}, "HSE06 against r²SCAN+rVV10": {"on_each_member's_sign": {"agree": 2, "disagree": 0}, "on_each_pair's_order": {"agree": 1, "disagree": 0}, "mean_difference": 5.1, "mean_absolute_difference_as_percent_of_the_mean_size": 38.2, "mean_absolute_difference_in_changes_between_members_as_percent_of_their_mean_size": 7.2}}}]}